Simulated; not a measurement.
{"solid": "NbC", "about": "A crystal that was tested as a rival to conductors in their atomic layer deposition. It may be unstable, or no solid at these temperatures. It was relaxed from a database's structure, with no shaking. No other forms were searched, so this needn't be the lowest or the usual one.", "method": "Plane-wave PAW DFT, with no Hubbard U or spin–orbit coupling. rev-vdW-DF2 made the structures, and the other functionals are single points on those. Each energy had a search for lower electronic states, and is extrapolated to no smearing. optB88-vdW is close kin to rev-vdW-DF2, so their agreement shows little, and RPBE has no dispersion, which leaves layered and molecular crystals strained or unbound. Every functional's thermal terms come from rev-vdW-DF2's harmonic phonons (by phonopy), at a fixed volume, with no electronic, magnetic or configurational entropy. Melting, sublimation and other changes of phase are ignored.", "lab_check": "This sort of solid hasn't been checked against measurements here.", "formation_in_eV_an_atom": {"from": "solid Nb and graphite", "static_energy": {"rev-vdW-DF2": -0.619, "r²SCAN+rVV10": -0.665, "optB88-vdW": -0.602, "RPBE": -0.525}, "agreement_on_that": "The methods agree on the sign, and range over 0.14 eV an atom, or 23% of their mean.", "enthalpy_at_298_K": {"rev-vdW-DF2": -0.649, "r²SCAN+rVV10": -0.696, "optB88-vdW": -0.633, "RPBE": -0.555}, "free_energy_at_200_°C": {"rev-vdW-DF2": -0.639, "r²SCAN+rVV10": -0.685, "optB88-vdW": -0.622, "RPBE": -0.545}, "free_energy_at_300_°C": {"rev-vdW-DF2": -0.638, "r²SCAN+rVV10": -0.684, "optB88-vdW": -0.621, "RPBE": -0.544}, "free_energy_at_400_°C": {"rev-vdW-DF2": -0.637, "r²SCAN+rVV10": -0.684, "optB88-vdW": -0.62, "RPBE": -0.543}}, "in_rev-vdW-DF2": {"space_group": "Fm-3m (225)", "volume_in_Å³_an_atom": 11.2, "shortest_distances_in_Å": {"C–C": 3.165, "C–Nb": 2.238, "Nb–Nb": 3.165}, "structure": {"cell": {"a_Å": 3.165, "b_Å": 3.165, "c_Å": 3.165, "alpha": 60.0, "beta": 60.0, "gamma": 60.0}, "fractional_positions": "Nb 0.0000 0.0000 0.0000; C 0.5000 0.5000 0.5000"}, "phonons": {"atoms_in_the_supercell": 40, "highest_in_cm⁻¹_with_no_LO–TO_splitting": 640, "zero_point_energy_in_eV_an_atom": 0.069, "entropy_at_298_K_in_J/K_a_mole_of_formula_units": 37.3}}, "run_times": ["rev-vdW-DF2 relaxation of a crystal (2 atoms): 4 s on 16 vCPUs (AMD EPYC).", "rev-vdW-DF2 single point, with a search for lower electronic states (2 atoms): 7 s on 16 vCPUs (AMD EPYC).", "r²SCAN+rVV10 single point, with a search for lower electronic states (2 atoms): 8 s on 16 vCPUs (AMD EPYC).", "optB88-vdW single point, with a search for lower electronic states (2 atoms): 6 s on 16 vCPUs (AMD EPYC).", "RPBE single point, with a search for lower electronic states (2 atoms): 5 s on 16 vCPUs (AMD EPYC).", "rev-vdW-DF2 forces for phonopy's finite displacements, in the DFT code (40 atoms): 28 s on 16 vCPUs (AMD EPYC)."]}